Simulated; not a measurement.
{"material": "Fd-3m Pd₁₃Te₃(100) on Fm-3m SrSe(100)", "family": "metals on semiconductors and insulators", "design": {"substrate": "SrSe", "film": "Pd13Te3", "fit": 1}, "method": "One abrupt interface between two stoichiometric slabs in vacuum, at 0 K, with the film strained to the substrate. Indices are on the axes of each space group's standard setting. Each crystal was relaxed beforehand in r²SCAN+rVV10 in VASP. The learned potential PET-MAD ranked its faces and endings, and with D3 chose the arrangement, and but for magnetic metals and some other magnets set the film's thinning and inner displacements and each slab's far face, which DFT holds as they are. r²SCAN+rVV10 in our DFT code (PAW, 480 eV, dipole correction) relaxed up to 6 Å on each side of the interface, and the same atoms of each slab alone, for up to three pairs of endings. The values are those of the pair with the highest work of separation less the cost of its two cuts, which is the potential's less what the bare slabs gain in DFT. Band edges are those of the unstrained bulk crystals in HSE06, plus any spin–orbit shift from r²SCAN in VASP, lined up by the atoms' potentials in each slab's middle, and followed to the interface along any field there.", "check_against_measurements": {"summary": "The barriers were compared with published measurements on 249 pairs, whatever face was measured and with a pair's two barriers related by its measured gap, and were 0.45 eV off for electrons and 0.53 for holes (root mean square), with the largest misses on wide gaps. Their differences between two substrates under one metal beat predicting none, though for electrons only narrowly without the gaps of over 5 eV, but those between two metals on one substrate didn't: they were 0.44 eV off against 0.38, though 70% of those measured at 0.2 eV or more had the right sign. The works were compared with those of 62 pairs, mostly from liquid drops on ceramics or glass and then raised by 28% (the median by which the solid metals' calculated surface energies exceed their liquids' measured surface tensions), and were 0.76 J/m² too high on average, most of all on nitrides, SiC and diamond, and their differences were worse than predicting none (1.04 against 0.54 J/m²). The dipole is unchecked. Where two metals' barriers were calculated to differ by 0.65 eV or more, the measured difference was typically a third of that, so a ranking of metals is the calculation's, and may not hold in real contacts. The 25 electron barriers that were calculated at 0.6 eV or less, with 1.5 eV or more for holes, were 0.5 eV too low on average. About a fifth of the library was added after this comparison: most of its magnets, ordered alloys and semimetals, every crystal of over 24 atoms, and those with Pr, Nd or a noble gas. Eleven electron barriers with those metals, seven of them Cr's, were then 0.77 eV off, or 0.43 without Cr on BN, which was 2.2 eV too low. Three more were stopped unfinished.", "properties": {"electron barrier": {"bar": "missed, with an error in a change of substrate of 0.63 eV, against a bar of 0.40 and 1.31 for predicting no change", "least_change_taken_as_resolved": "0.65 eV"}, "hole barrier": {"bar": "missed, with an error in a change of substrate of 0.80 eV, against a bar of 0.40 and 1.71 for predicting no change", "least_change_taken_as_resolved": "0.8 eV"}}, "failed": {"a barrier's change between two metals on one substrate": "an error of 0.44 eV, against a bar of 0.40 and 0.38 for predicting no change", "work of separation": "an error in a change of 1.04 J/m², against a bar of 0.45 and 0.54 for predicting no change"}}, "known_limit": "Against measurements of liquid metals on crystals with a gap, this method's works of separation did worse than predicting no change. They are those of ideal, clean faces, and can be many times the measured ones, above all on diamond, SiC and nitrides. Our DFT code often warns that a k-mesh, which is shifted off Γ, lacks the crystal's symmetry. For 107 bulk crystals with that warning, the HSE06 gaps were within 0.1 eV of VASP's. Its effect on the slabs is untested.", "warnings": ["Only those faces of Pd₁₃Te₃ that have small cells were tried, so it may have one of lower energy.", "Nothing tests how far the two crystals would react in time, or whether this interface could be grown. Other faces, endings or oxygen contents can give very different values."], "substrate": {"formula": "SrSe", "space_group": "Fm-3m", "lattice_lengths_A": [6.251, 6.251, 6.251], "face": "(100)", "cells_in_the_ending": 1, "outer_planes_before_relaxing": "SrSe, SrSe at 3.1 Å", "on_the_relaxed_bare_face": "each element's outermost atom lies at a depth of 0.0 Å for Se and 0.1 Å for Sr", "hse06_gap_eV": 2.94, "r2scan_rvv10_gap_without_spin_orbit_coupling_eV": 2.6, "spin_orbit_coupling_included": true, "bare_ionisation_energy_eV": 4.91, "bare_electron_affinity_eV": 1.97}, "film": {"formula": "Pd13Te3", "space_group": "Fd-3m", "lattice_lengths_A": [12.745, 12.745, 12.745], "face": "(100)", "cells_in_the_ending": 1, "outer_planes_before_relaxing": "Pd₆Te, Pd at 0.3 Å, Pd₆Te₂ at 1.8 Å", "on_the_relaxed_bare_face": "each element's outermost atom lies at a depth of 0.0 Å for Te and 0.1 Å for Pd", "note": "The lattice lengths are the unstrained crystal's, and the bare levels the strained film's.", "bare_work_function_eV": 4.74}, "fit": "1 cell of Pd₁₃Te₃(100) on 4 of SrSe(100), with [01-1] along [011], in 78.2 Å² and 112 atoms; the film is strained by −1.9% and −1.9% in the plane and +3.6% along its normal", "values": {"electron_barrier_eV": 1.23, "hole_barrier_eV": 1.71, "work_of_separation_J_per_m2": 1.17, "shortest_distance_across_A": 2.62, "interface_dipole_eV": 1.54}, "standard_errors": {}, "definitions": {"electron_barrier_eV": "The substrate's conduction edge less the Fermi level.", "hole_barrier_eV": "The Fermi level less the substrate's valence edge.", "work_of_separation_J_per_m2": "The energy to part the interface into two relaxed slabs, with the film still strained.", "shortest_distance_across_A": "The shortest distance between an atom of the substrate and one of the film.", "interface_dipole_eV": "How far joining raises the film's levels against the substrate's, from where a common vacuum level puts them."}, "search": ["the learned potential PET-MAD, with D3's dispersion, relaxed 30 placings of 3 pairs of endings, and has a work of separation of 1.25 J/m² for this one", "SrSe ends, before relaxing and in one cell of its face, in SrSe, SrSe at 3.1 Å", "Pd₁₃Te₃ ends, before relaxing and in one cell of its face, in Pd₆Te, Pd at 0.3 Å, Pd₆Te₂ at 1.8 Å"], "other_endings": ["in the same DFT with Pd₁₃Te₃ ending in Pd₃Te, Pd₆Te at 1.7 Å, Pd at 1.9 Å (the cut goes through a plane of Pd₆Te₂, and leaves it partly filled, with Pd₃Te), which ranks 0.23 J/m² behind: electron barrier 1.45 eV, hole barrier 1.49 eV, dipole +1.35 eV and work of separation 0.91 J/m², with a bare work function of 4.76 eV for Pd₁₃Te₃ and Pd–Se nearest across (its joined cell's furthest atom, of Pd, moved 1.22 Å; less sure, for a rearranged joined cell and a rearranged bare slab)", "in the same DFT with Pd₁₃Te₃ ending in Pd₃Te, Pd₆Te at 1.6 Å, Pd at 1.8 Å (the cut goes through a plane of Pd₆Te₂, and leaves it partly filled, with Pd₃Te), which ranks 0.26 J/m² behind: electron barrier 1.33 eV, hole barrier 1.61 eV, dipole +1.40 eV and work of separation 0.89 J/m², with a bare work function of 4.70 eV for Pd₁₃Te₃ and Pd–Se nearest across (its joined cell's furthest atom, of Te, moved 0.83 Å)"], "bonding": "shortest distance across 2.62 Å (Pd–Se, the film's atom first); contacts within 1.17 times their covalent radii and 0.7 Å of both atoms' shortest: Pd–Se 7.7 per nm² at 2.62–3.01 Å, Pd–Sr 9.0 per nm² at 2.86–3.24 Å, Te–Sr 1.3 per nm² at 3.20 Å", "structure": {"cell_A": [[8.84, 0.0, 0.0], [0.0, 8.84, 0.0], [0.0, 0.0, 43.2]], "symbols": "Sr Se Sr Se Sr Se Sr Se Sr Se Sr Se Sr Se Sr Se Sr Se Sr Se Sr Se Sr Se Sr Se Sr Se Sr Se Sr Se Sr Se Sr Se Sr Se Sr Se Sr Se Sr Se Sr Se Sr Se Pd Pd Pd Pd Te Te Pd Pd Pd Pd Pd Pd Pd Pd Te Pd Pd Pd Pd Pd Te Te Pd Pd Pd Pd Pd Pd Pd Pd Te Pd Pd Pd Pd Pd Te Te Pd Pd Pd Pd Pd Pd Pd Pd Te Pd Pd Pd Pd Pd Te Te Pd Pd Pd Pd Pd Pd Pd Pd Te Pd", "substrate_atoms": 48, "positions_from_the_learned_potential_A": [[2.21, 2.21, 6.95], [0.0, 0.0, 6.87], [0.0, 0.0, 9.99], [2.21, 2.21, 10.02], [2.21, 2.21, 13.13], [0.0, 0.0, 13.13], [0.0, 0.0, 16.25], [2.21, 2.21, 16.25], [2.21, 2.2, 19.38], [8.84, 0.01, 19.36], [8.81, 0.1, 22.48], [2.22, 2.21, 22.55], [2.21, 6.63, 6.95], [0.0, 4.42, 6.87], [0.0, 4.43, 9.99], [2.21, 6.63, 10.02], [2.21, 6.63, 13.13], [0.0, 4.42, 13.13], [0.0, 4.42, 16.25], [2.21, 6.63, 16.25], [2.19, 6.63, 19.39], [0.01, 4.4, 19.34], [0.04, 4.45, 22.42], [2.15, 6.65, 22.59], [6.63, 2.21, 6.95], [4.42, 0.0, 6.87], [4.43, 0.0, 9.99], [6.63, 2.21, 10.02], [6.63, 2.21, 13.13], [4.42, 0.0, 13.13], [4.42, 0.0, 16.25], [6.63, 2.21, 16.25], [6.62, 2.21, 19.38], [4.41, 8.83, 19.36], [4.44, 0.05, 22.43], [6.57, 2.23, 22.57], [6.63, 6.63, 6.95], [4.42, 4.42, 6.87], [4.43, 4.43, 9.99], [6.63, 6.63, 10.02], [6.63, 6.63, 13.13], [4.42, 4.42, 13.13], [4.42, 4.42, 16.25], [6.63, 6.63, 16.25], [6.64, 6.62, 19.36], [4.41, 4.42, 19.37], [4.44, 4.53, 22.46], [6.71, 6.61, 22.41], [6.53, 7.34, 36.32], [2.86, 7.34, 36.33], [4.69, 0.62, 36.11], [4.7, 5.21, 36.11], [0.28, 5.04, 36.3], [0.28, 0.82, 36.3], [2.53, 2.92, 36.16], [6.87, 2.93, 36.17], [0.28, 2.92, 34.69], [0.27, 7.34, 34.78], [7.05, 5.24, 34.64], [2.34, 0.59, 34.64], [2.35, 5.24, 34.64], [7.05, 0.6, 34.65], [4.7, 2.92, 34.87], [4.69, 7.34, 34.36], [4.7, 4.86, 33.16], [4.69, 0.98, 33.16], [6.9, 2.92, 33.01], [2.5, 2.92, 33.0], [2.44, 7.34, 33.01], [6.95, 7.34, 33.01], [0.27, 0.87, 32.88], [0.28, 4.98, 32.88], [0.28, 7.34, 31.48], [4.7, 7.34, 31.38], [6.79, 0.6, 31.38], [2.6, 5.24, 31.38], [2.6, 0.59, 31.38], [6.79, 5.25, 31.38], [0.27, 2.92, 31.38], [4.7, 2.92, 31.24], [2.31, 2.91, 29.86], [7.08, 2.93, 29.86], [0.28, 5.1, 29.73], [0.27, 0.7, 29.74], [4.71, 0.68, 29.7], [4.67, 5.13, 29.77], [7.07, 7.4, 29.62], [2.33, 7.36, 29.62], [4.72, 7.27, 28.2], [4.71, 2.91, 28.16], [2.53, 0.86, 28.08], [6.78, 5.07, 28.17], [6.85, 0.91, 28.02], [2.57, 5.01, 28.12], [0.28, 7.29, 28.12], [0.29, 2.83, 27.95], [0.27, 0.43, 26.48], [0.21, 5.21, 26.6], [2.45, 7.35, 26.47], [7.01, 7.4, 26.4], [6.94, 3.15, 26.38], [2.54, 2.98, 26.41], [4.69, 5.08, 26.36], [4.67, 0.57, 26.48], [4.68, 2.72, 24.87], [0.3, 2.76, 24.96], [2.33, 5.02, 24.81], [6.91, 0.94, 24.87], [6.97, 5.18, 24.69], [2.41, 0.82, 24.8], [4.72, 7.28, 25.18], [0.41, 7.12, 24.66]], "relaxed_positions_A": [[2.21, 2.21, 6.95], [0.0, 0.0, 6.87], [0.0, 0.0, 9.99], [2.21, 2.21, 10.02], [2.21, 2.21, 13.13], [0.0, 0.0, 13.13], [0.0, 0.0, 16.25], [2.21, 2.21, 16.25], [2.2, 2.17, 19.37], [8.82, -0.02, 19.34], [8.79, 0.03, 22.44], [2.19, 2.13, 22.52], [2.21, 6.63, 6.95], [0.0, 4.42, 6.87], [0.0, 4.43, 9.99], [2.21, 6.63, 10.02], [2.21, 6.63, 13.13], [0.0, 4.42, 13.13], [0.0, 4.42, 16.25], [2.21, 6.63, 16.25], [2.17, 6.6, 19.39], [-0.01, 4.36, 19.34], [0.01, 4.38, 22.44], [2.1, 6.6, 22.6], [6.63, 2.21, 6.95], [4.42, 0.0, 6.87], [4.43, 0.0, 9.99], [6.63, 2.21, 10.02], [6.63, 2.21, 13.13], [4.42, 0.0, 13.13], [4.42, 0.0, 16.25], [6.63, 2.21, 16.25], [6.61, 2.18, 19.38], [4.4, 8.8, 19.35], [4.42, -0.01, 22.41], [6.54, 2.16, 22.58], [6.63, 6.63, 6.95], [4.42, 4.42, 6.87], [4.43, 4.43, 9.99], [6.63, 6.63, 10.02], [6.63, 6.63, 13.13], [4.42, 4.42, 13.13], [4.42, 4.42, 16.25], [6.63, 6.63, 16.25], [6.63, 6.59, 19.34], [4.39, 4.39, 19.38], [4.41, 4.46, 22.5], [6.69, 6.55, 22.36], [6.56, 7.38, 36.37], [2.88, 7.38, 36.38], [4.72, 0.66, 36.16], [4.72, 5.25, 36.16], [0.3, 5.08, 36.35], [0.3, 0.86, 36.35], [2.56, 2.96, 36.21], [6.89, 2.97, 36.22], [0.3, 2.96, 34.74], [0.29, 7.38, 34.83], [7.07, 5.29, 34.69], [2.37, 0.63, 34.69], [2.37, 5.28, 34.69], [7.07, 0.64, 34.7], [4.72, 2.96, 34.92], [4.71, 7.38, 34.41], [4.72, 4.9, 33.21], [4.72, 1.02, 33.21], [6.92, 2.96, 33.06], [2.52, 2.96, 33.05], [2.46, 7.38, 33.06], [6.97, 7.38, 33.06], [0.3, 0.91, 32.93], [0.3, 5.02, 32.93], [0.3, 7.38, 31.53], [4.72, 7.38, 31.43], [6.81, 0.64, 31.43], [2.62, 5.28, 31.44], [2.62, 0.63, 31.43], [6.82, 5.29, 31.43], [0.3, 2.96, 31.43], [4.72, 2.96, 31.29], [2.33, 2.95, 29.91], [7.11, 2.97, 29.91], [0.3, 5.14, 29.76], [0.28, 0.73, 29.78], [4.74, 0.71, 29.73], [4.68, 5.13, 29.8], [7.08, 7.45, 29.66], [2.35, 7.41, 29.66], [4.73, 7.28, 28.26], [4.74, 2.93, 28.19], [2.56, 0.92, 28.12], [6.8, 5.12, 28.22], [6.88, 1.0, 28.02], [2.57, 5.06, 28.14], [0.3, 7.32, 28.16], [0.32, 2.86, 27.99], [0.31, 0.45, 26.52], [0.21, 5.24, 26.62], [2.49, 7.43, 26.52], [7.01, 7.48, 26.49], [6.99, 3.27, 26.36], [2.57, 3.05, 26.42], [4.7, 5.09, 26.41], [4.68, 0.56, 26.52], [4.74, 2.72, 24.92], [0.35, 2.78, 25.01], [2.34, 5.13, 24.85], [6.97, 0.98, 24.91], [6.96, 5.33, 24.7], [2.44, 0.88, 24.81], [4.75, 7.28, 25.19], [0.39, 7.21, 24.72]], "largest_force_eV_per_A": 0.041}, "run_times": ["structure search with the learned potential PET-MAD and D3 (112 atoms): 264 s on 16 vCPUs (AMD EPYC).", "r²SCAN+rVV10 potentials and edges of a bulk crystal in our DFT code (2 atoms): 7 s on 16 vCPUs (Intel Xeon).", "HSE06 band edges of a bulk crystal in our DFT code (2 atoms): 6 s on 16 vCPUs (AMD EPYC).", "r²SCAN+rVV10 relaxation of a slab in our DFT code, 7 runs (48 to 112 atoms): 31 to 384 s each on 16 vCPUs (AMD EPYC).", "r²SCAN+rVV10 single point of a slab in our DFT code, 7 runs (48 to 112 atoms): 75 to 486 s each on 16 vCPUs (AMD EPYC)."]}